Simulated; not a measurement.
{"series": "Competing phases: a (hkl) superlattice of perovskite SrTiO₃ and SrZrO₃, with 2 and 2 planes of cations in turn, stress-free", "what_changes": "the layers' plane", "about": "These values are gathered from the members' own records, and the series may have further members that aren't given here. A pair of members is compared in the methods that have both. The methods disagree on it if two put it in opposite orders, each by more than any stated margin, and it's otherwise too close to tell if one is within that margin. Signs are counted likewise. A percentage is null where the mean size is within the margin. Agreement between methods doesn't show that they're right.", "quantities": [{"quantity": "its energy over the compounds into which it could split, in meV per formula unit", "methods_and_checks": ["DFT in VASP at 0 K, in small ordered cells, from structures that the learned potential PET-MAD proposed. Each functional has its own relaxations, but for HSE06, which is on the r²SCAN+rVV10 structures. For such cells it has no check against measurements."], "members": [{"member": "(001)", "r²SCAN+rVV10": 65.9, "PBEsol": 57.9, "LDA": 71.2, "HSE06": 62.3}, {"member": "(110)", "r²SCAN+rVV10": 88.8, "PBEsol": 77.7, "LDA": 92.0, "HSE06": 78.9}, {"member": "(111)", "r²SCAN+rVV10": 93.2, "PBEsol": 85.7, "LDA": 92.6, "HSE06": 92.8}], "agreement": {"margin": 1.5, "all methods": {"on_each_member's_sign": {"agree": 3, "disagree": 0}, "on_each_pair's_order": {"agree": 2, "disagree": 0, "too_close_to_tell": 1}}, "PBEsol against r²SCAN+rVV10": {"on_each_member's_sign": {"agree": 3, "disagree": 0}, "on_each_pair's_order": {"agree": 3, "disagree": 0}, "mean_difference": -8.87, "mean_absolute_difference_as_percent_of_the_mean_size": 10.7, "mean_absolute_difference_in_changes_between_members_as_percent_of_their_mean_size": 13.2}, "LDA against r²SCAN+rVV10": {"on_each_member's_sign": {"agree": 3, "disagree": 0}, "on_each_pair's_order": {"agree": 2, "disagree": 0, "too_close_to_tell": 1}, "mean_difference": 2.63, "mean_absolute_difference_as_percent_of_the_mean_size": 3.7, "mean_absolute_difference_in_changes_between_members_as_percent_of_their_mean_size": 21.6}, "HSE06 against r²SCAN+rVV10": {"on_each_member's_sign": {"agree": 3, "disagree": 0}, "on_each_pair's_order": {"agree": 3, "disagree": 0}, "mean_difference": -4.63, "mean_absolute_difference_as_percent_of_the_mean_size": 5.6, "mean_absolute_difference_in_changes_between_members_as_percent_of_their_mean_size": 34.8}}}]}